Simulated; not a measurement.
{"formula": "Sr3BiAlO6", "space_group": "P2_1/c", "property": "orbital make-up of the electronic states", "method": {"name": "r²SCAN, with Löwdin's projections of the states", "program": "our DFT code", "known_error": "In our tests on 61 crystals, our DFT code and VASP agreed within 0.05 eV on a centre and 1 point on a share nine times in ten, but another choice of orbitals often changes a share by 10 to 60% of itself, and typically moves a centre by 0.1 eV, or by 0.3 for an early metal's d and 0.7 for a metal's p."}, "notes": ["Our DFT code projects the states on free atoms' orbitals, made orthogonal by Löwdin's method, and our own script averages over energy, so counts and shares are approximate.", "A shell's centre is the mean energy of the middle 80% of its filled states, over all its element's atoms, and its marks are the means around their 10% and 90% points. Its count includes its share of the bonds, so a formally empty shell has one too.", "What a shell has below the lowest energy that is counted, as in the 2s bands of N, O and F, is left out, so its count can be short.", "Energies are from the valence-band top, and states are counted down to −12 eV, or −17 for Bi 6s. A shell may have gaps between its marks, so its centre is a mean and needn't be a level. Weight in a distant band can pull a mark far out, and the centre too.", "The shares of the highest filled and the lowest empty state are means over any states that are degenerate with them. Those within 0.3 eV can differ, since a flatter band nearby can outweigh that state.", "The rest of the states lies in shells that aren't named, such as most elements' outer s, or in no orbital, as between the atoms. Most metals' empty p shells aren't projected on, so their neighbours' counts and shares take in part of that weight.", "The empty d shell of Sr is projected on for the shares, and not for the counts.", "The d shell of Sr is wide enough to take in part of the neighbours' states, so its weight in the filled states can be too high.", "These states are calculated without spin–orbit coupling, which would split Bi 6p.", "The remaining notes are on the crystal's structure and ground state.", "With spin–orbit coupling a gap in r²SCAN is usually too narrow, so it needn't be nearer the real one than the gap without."], "caution": "The crystal's structure or ground state is in some doubt; see the notes after the results.", "structure": {"cell": {"a": 5.231, "b": 23.745, "c": 7.386, "beta": 134.68}, "sites": [["Sr", "4e", 0.2296, 0.1741, 0.2257], ["Sr", "4e", 0.2335, 0.1748, 0.7282], ["Sr", "4e", 0.2569, 0.5589, 0.2618], ["Bi", "4e", 0.2587, 0.5591, 0.7483], ["Al", "4e", 0.2685, 0.7397, 0.2721], ["O", "4e", 0.1585, 0.0628, 0.1522], ["O", "4e", 0.2309, 0.2496, 0.9775], ["O", "4e", 0.2662, 0.6605, 0.2693], ["O", "4e", 0.2687, 0.7497, 0.5223], ["O", "4e", 0.2804, 0.6464, 0.782], ["O", "4e", 0.3229, 0.0519, 0.7415]], "relaxed_in": "r²SCAN", "starting_structure": "a guess, made by putting other elements into another crystal's structure, and relaxing or resizing it with learned potentials"}, "values": {"filled_shells": {"Bi 6s": {"electrons_per_atom": 1.6, "centre_eV": -9.42, "lower_mark_eV": -10.4, "upper_mark_eV": -2.6}, "Bi 6p": {"electrons_per_atom": 1.6, "centre_eV": -4.18, "lower_mark_eV": -5.0, "upper_mark_eV": -2.0}, "Al 3p": {"electrons_per_atom": 0.7, "centre_eV": -4.18, "lower_mark_eV": -5.6, "upper_mark_eV": -2.6}, "O 2p": {"electrons_per_atom": 5.2, "centre_eV": -2.79, "lower_mark_eV": -4.8, "upper_mark_eV": -1.4}}, "shares_within_0.3_eV_of_the_valence_band_top_percent": {"O 2p": 96, "Sr 4d": 3, "the rest": 1}, "shares_within_0.3_eV_of_the_conduction_band_bottom_percent": {"Bi 6p": 50, "O 2p": 17, "Sr 4d": 11, "Bi 6s": 4, "the rest": 17}, "shares_of_the_highest_filled_state_percent": {"O 2p": 97, "Sr 4d": 2, "the rest": 1}, "shares_of_the_lowest_empty_state_percent": {"Bi 6p": 55, "O 2p": 12, "Sr 4d": 11, "Bi 6s": 6, "the rest": 15}}, "ground_state": {"method": "r²SCAN", "program": "our DFT code", "energy_above_hull_meV_per_atom": 0, "magnetic_order": "none"}, "notes_on_the_results": {"notes": ["The remaining notes are on the crystal's structure and ground state.", "The ground state's band edges weren't searched for again with spin–orbit coupling, so its gap with that may be too wide.", "Without spin–orbit coupling, a wide gap in r²SCAN of an oxide of Bi is typically within about 10% of the measured edge of absorption."]}, "run_times": {"this_property": ["Our DFT code, r²SCAN single point with density of states, 2 runs (44 atoms, 75 k-points, 363-point k-mesh for the density of states): 3.0 min each on 16 vCPUs (AMD EPYC).", "Of these, the runs added for the analysis of the shells (methods run: r²SCAN) used 48 vCPU-minutes.", "Of these, the runs added for the analysis of the band edges (methods run: r²SCAN) used 48 vCPU-minutes.", "A calculation may also rest on runs that weren't added for it."]}}